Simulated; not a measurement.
{"property": "how strain changes a point defect's energies", "host": "α-Al2O3", "formula": "Al2O3", "defect": "C on a site of Al paired with Ge on a site of Al", "symbol": "C_Al–Ge_Al", "method": "Plane-wave PAW DFT, in a supercell of 190 sites with one k-point away from Γ, Gaussian smearing of 0.01 eV and no symmetry, at 0 K and without vibrations, dispersion or spin–orbit coupling. Each charge starts from its own lowest site, structure and spin, which a search of many sites, rebonded shapes and random moves had found in r²SCAN and HSE06, without strain and with an older build. HSE06 relaxed the atoms to 0.005 eV/Å without strain, and to 0.01 at each strain of the series. DD-r²SCAN and r²SCAN each moved the atoms again, without strain. Each method has its own lattice and elastic constants, and its cutoff's middle is 510 eV in HSE06, 570 eV in DD-r²SCAN and 570 eV in r²SCAN. DD-r²SCAN is a dielectric-dependent global hybrid on r²SCAN, whose 32.2% of exact exchange is the inverse of r²SCAN's optical permittivity. G₀W₀ gives only the slope of the host's gap, on r²SCAN's orbitals and lattice and among 4×4×4 k-points. Each relaxed cell was searched for lower electronic states, with an open shell's net spin held. A strained one starts from the unstrained structure and magnetic order, so another form may come lower under strain. Dipoles come from the stress less the perfect supercell's, averaged over the defect's own symmetry. Charged formation energies have Kumagai and Oba's correction, with r²SCAN's static permittivity and its slope in the strain. Their dipoles take the band edge's own slope, in place of the program's estimated offset.", "known_error": "Against measurements, and as a share of their mean size, HSE06 missed the volumes of 12 dopants in Si, Ge, GaAs and diamond by 20% on average, the pressure shifts of 16 levels in Si, Ge, GaAs and InP by 19%, and the traceless dipoles of 6 defects in Si and diamond by 26%, with every clear sign right. Most of those levels' shifts are largely the band's own. No other host was checked, and so no oxide or nitride.", "definitions": "Strain and stress are positive in tension. The conventional cell's a lies along x and its b in the plane of x and y, and tensors are listed as xx, yy, zz, yz, xz and xy. The elastic dipole is minus the formation energy's slope in the strain, with the atoms' chemical potentials fixed. The relaxation volume is that energy's slope in the pressure, where 1 Å³ is 6.24 meV/GPa. It's the crystal's change of volume at a fixed number of sites. An atom's listed neighbours are only its nearest, and may leave out bonds that are over about a tenth longer. A charged defect's values depend on where its electrons go, and have the Fermi level tied to the valence band's top unless they name the conduction band. Where a strain splits either edge, dipoles and slopes take its mean, while the series takes the highest valence state and the lowest conduction one. Under biaxial strain the crystal is a film on the named plane with a free face, and under uniaxial stress a bar along the named direction with free sides, both by linear elasticity. The values hold only for the printed form and its copies under the host's symmetry. Any form on an unlike site or along an unlike bond wasn't strained, though it can lie close in energy and have slopes of the other sign.", "notes": ["By the search it can also take the charge -6, -4, -3 and -2, at which it wasn't strained.", "All the methods share a supercell and k-point that needn't have the host's symmetry. Where an unpaired electron has nearly equal orbitals to choose from, that can pick one or turn the dipole."], "host_crystal": {"space_group": "R-3c", "a_b_c_Å": {"HSE06": [4.753, 4.753, 12.98], "DD-r²SCAN": [4.719, 4.719, 12.89], "r²SCAN": [4.759, 4.759, 12.996]}, "volume_per_atom_Å3": {"HSE06": 8.46, "DD-r²SCAN": 8.29, "r²SCAN": 8.5}, "bulk_modulus_GPa": {"HSE06": 258, "DD-r²SCAN": 277, "r²SCAN": 255}, "elastic_constants_in_HSE06_GPa": {"C11": 500, "C12": 166, "C13": 121, "C14": 21, "C24": -21, "C33": 503, "C44": 150, "C56": 21, "C66": 167}, "band_gap_eV": {"HSE06": 8.17, "DD-r²SCAN": 10.51, "r²SCAN": 7.15}, "gap_under_pressure_meV_per_GPa": {"HSE06": 51.3, "DD-r²SCAN": 50.2, "r²SCAN": 49.6, "G₀W₀": 56.8}, "dipole_to_add_per_unit_charge_for_the_conduction_band_in_HSE06_eV": [17.6, 17.6, 5.3, 0.0, 0.0, 0.0]}, "states": [{"charge": 2, "net_spin_μB": 0, "structure_in_HSE06": {"point_group_within_0.1_Å": "3", "in_words": "One C lies between the sites, with 3 O at 1.29 Å. One Ge has 6 O at 1.86 to 1.92 Å, and lies 0.16 Å from a site of Al, which in the perfect crystal has 6 neighbours at a mean 1.91 Å. A site of Al, which in the perfect crystal has 6 neighbours at a mean 1.91 Å, is empty, with 3 O at 1.56 Å and 3 O at 2.10 Å from its middle. The host's other largest moves are O by 0.38 Å, O by 0.38 Å and O by 0.38 Å.", "nearest_atoms_Å": ["C 0.00 0.00 1.41", "Ge 0.00 0.00 -1.95", "O 0.65 -1.11 1.43", "O 0.64 1.12 1.43", "O -1.29 -0.01 1.43", "O -0.77 -1.33 -0.90", "O 1.54 0.00 -0.90", "O -0.77 1.33 -0.90", "O 0.91 1.36 -2.95", "O -1.64 0.11 -2.95", "O 0.73 -1.47 -2.95"]}, "Bader_charges_and_volumes_in_HSE06": "C +2.40 e and 2.5 Å³; Ge +2.62 e and 5.8 Å³; the perfect host's Al +2.59 e and 3.1 Å³; the perfect host's O -1.72 e and 12.0 Å³", "elastic_dipole_eV": {"HSE06": [-4.3, -4.3, 22.6, 0.0, 0.0, 0.0], "DD-r²SCAN": [-5.3, -5.3, 22.7, 0.0, 0.0, 0.0], "r²SCAN": [-4.1, -4.1, 22.8, 0.0, 0.0, 0.0]}, "relaxation_volume_Å3": {"HSE06": 3.3, "DD-r²SCAN": 2.7, "r²SCAN": 3.4}, "relaxation_volume_with_the_Fermi_level_at_the_conduction_band_Å3": {"HSE06": 19.7, "DD-r²SCAN": 18.8, "r²SCAN": 19.3}, "slopes_of_the_formation_energy": {"meV_per_%_of_biaxial_strain": {"(0 0 1)": {"HSE06": 195, "DD-r²SCAN": 215, "r²SCAN": 189}}, "meV_per_%_of_strain_under_uniaxial_stress": {"[1 0 0]": {"HSE06": 68, "DD-r²SCAN": 76, "r²SCAN": 67}}}}, {"charge": 1, "net_spin_μB": 1, "structure_in_HSE06": {"point_group_within_0.04_Å": "3", "in_words": "One Ge has 6 O at 1.85 to 1.93 Å, and lies 0.16 Å from a site of Al, which in the perfect crystal has 6 neighbours at a mean 1.91 Å. One C lies between the sites, with 3 O at 1.39 Å. A site of Al, which in the perfect crystal has 6 neighbours at a mean 1.91 Å, is empty, with 3 O at 1.63 Å and 3 O at 2.11 Å from its middle. The largest moments, in μB, are 0.54 on C.", "nearest_atoms_Å": ["C 0.00 0.00 1.57", "Ge 0.00 0.00 -2.02", "O -1.37 -0.05 1.35", "O 0.73 -1.16 1.35", "O 0.64 1.21 1.35", "O -0.76 -1.34 -0.99", "O 1.54 0.01 -0.99", "O -0.78 1.32 -0.99", "O -1.64 0.10 -3.04", "O 0.73 -1.47 -3.04", "O 0.91 1.37 -3.04"]}, "Bader_charges_and_volumes_in_HSE06": "Ge +2.62 e and 5.8 Å³; C +1.63 e and 4.2 Å³", "elastic_dipole_eV": {"HSE06": [-7.0, -7.0, 14.4, 0.0, 0.0, 0.0], "DD-r²SCAN": [-8.1, -8.1, 14.3, 0.0, 0.0, 0.0], "r²SCAN": [-6.8, -6.8, 14.5, 0.0, 0.0, 0.0]}, "relaxation_volume_Å3": {"HSE06": 0.4, "DD-r²SCAN": -0.1, "r²SCAN": 0.5}, "relaxation_volume_with_the_Fermi_level_at_the_conduction_band_Å3": {"HSE06": 8.6, "DD-r²SCAN": 8.0, "r²SCAN": 8.4}, "slopes_of_the_formation_energy": {"meV_per_%_of_biaxial_strain": {"(0 0 1)": {"HSE06": 210, "DD-r²SCAN": 230, "r²SCAN": 205}}, "meV_per_%_of_strain_under_uniaxial_stress": {"[1 0 0]": {"HSE06": 74, "DD-r²SCAN": 81, "r²SCAN": 72}}}}, {"charge": 0, "net_spin_μB": 0, "structure_in_HSE06": {"point_group_within_0.1_Å": "3", "in_words": "One Ge has 6 O at 1.85 to 1.93 Å, and lies 0.16 Å from a site of Al, which in the perfect crystal has 6 neighbours at a mean 1.91 Å. One C lies between the sites, with 3 O at 1.48 Å and 1 Al at 2.10 Å. A site of Al, which in the perfect crystal has 6 neighbours at a mean 1.91 Å, is empty, with 3 O at 1.70 Å and 3 O at 2.11 Å from its middle. The host's other largest moves are Al by 0.32 Å.", "nearest_atoms_Å": ["C 0.00 0.00 1.78", "Ge 0.00 0.00 -2.13", "O -1.40 -0.07 1.30", "O 0.76 -1.18 1.30", "O 0.64 1.25 1.30", "O -0.75 -1.34 -1.10", "O 1.53 0.02 -1.10", "O -0.79 1.32 -1.10", "O -1.64 0.10 -3.15", "O 0.73 -1.47 -3.15", "O 0.91 1.37 -3.15", "Al 0.00 0.00 3.87"]}, "Bader_charges_and_volumes_in_HSE06": "Ge +2.62 e and 5.8 Å³; C +0.84 e and 5.4 Å³", "elastic_dipole_eV": {"HSE06": [0.0, 0.0, 6.1, 0.0, 0.0, 0.0], "DD-r²SCAN": [-0.5, -0.5, 5.5, 0.0, 0.0, 0.0], "r²SCAN": [0.4, 0.4, 6.0, 0.0, 0.0, 0.0]}, "relaxation_volume_Å3": {"HSE06": 1.4, "DD-r²SCAN": 0.9, "r²SCAN": 1.5}, "slopes_of_the_formation_energy": {"meV_per_%_of_biaxial_strain": {"(0 0 1)": {"HSE06": 30, "DD-r²SCAN": 38, "r²SCAN": 21}}, "meV_per_%_of_strain_under_uniaxial_stress": {"[1 0 0]": {"HSE06": 10, "DD-r²SCAN": 13, "r²SCAN": 7}}}}], "levels": [{"transition": "(+2/+1)", "above_the_valence_band_eV": {"HSE06": 4.4, "DD-r²SCAN": 5.29, "r²SCAN": 3.49}, "growth_of_its_distance_from_the_valence_band_meV_per_GPa": {"HSE06": -18, "DD-r²SCAN": -17, "r²SCAN": -18}, "growth_of_its_distance_from_the_conduction_band_meV_per_GPa": {"HSE06": 70, "DD-r²SCAN": 68, "r²SCAN": 68}}, {"transition": "(+1/0)", "above_the_valence_band_eV": {"HSE06": 4.75, "DD-r²SCAN": 6.05, "r²SCAN": 3.97}, "growth_of_its_distance_from_the_valence_band_meV_per_GPa": {"HSE06": 6, "DD-r²SCAN": 6, "r²SCAN": 6}, "growth_of_its_distance_from_the_conduction_band_meV_per_GPa": {"HSE06": 45, "DD-r²SCAN": 44, "r²SCAN": 43}}], "agreement_of_the_methods": "Each of the defect's volumes and slopes has 3 methods. Of the 14 that aren't close to zero, they agree on every sign, and their range is a median 11% of the largest size. They agree on the order of the charges' volumes.", "series_in_HSE06": {"hydrostatic_pressure": {"volume_change_%": [-1.5, 0.0, 1.5], "pressure_GPa": [3.99, 0.0, -3.74], "band_gap_eV": [8.369, 8.17, 7.973], "charge_+2": {"change_in_formation_energy_meV": [78, 0, -85], "the_same_at_the_conduction_band_meV": [476, 0, -479], "mean_distance_from_C_to_its_3_nearest_O_Å": [1.288, 1.289, 1.29], "mean_distance_from_Ge_to_its_6_nearest_O_Å": [1.884, 1.892, 1.901]}, "charge_+1": {"change_in_formation_energy_meV": [7, 0, -13], "the_same_at_the_conduction_band_meV": [206, 0, -210], "mean_distance_from_Ge_to_its_6_nearest_O_Å": [1.882, 1.891, 1.899], "mean_distance_from_C_to_its_3_nearest_O_Å": [1.383, 1.385, 1.387]}, "charge_0": {"change_in_formation_energy_meV": [29, 0, -37], "mean_distance_from_Ge_to_its_6_nearest_O_Å": [1.881, 1.889, 1.898], "mean_distance_from_C_to_its_3_nearest_O_Å": [1.477, 1.48, 1.483]}, "(+2/+1)_above_the_valence_band_eV": [4.332, 4.403, 4.474], "(+1/0)_above_the_valence_band_eV": [4.772, 4.75, 4.727]}, "biaxial_strain_on_(0 0 1)": {"strain_%": [-2.0, -1.0, 0.0, 1.0, 2.0], "stress_GPa": [-13.01, -6.29, 0.0, 5.88, 11.37], "volume_change_per_unit_strain": 1.52, "band_gap_eV": [8.594, 8.408, 8.17, 7.843, 7.519], "rise_of_the_valence_top_beyond_its_mean_slope_meV": [222, 88, 0, -2, -6], "charge_+2": {"change_in_formation_energy_meV": [29, -26, 0, 182, 339], "the_same_at_the_conduction_band_meV": [877, 450, 0, -472, -963], "mean_distance_from_C_to_its_3_nearest_O_Å": [1.285, 1.287, 1.289, 1.291, 1.293], "mean_distance_from_Ge_to_its_6_nearest_O_Å": [1.872, 1.882, 1.892, 1.903, 1.914]}, "charge_+1": {"change_in_formation_energy_meV": [-227, -130, 0, 199, 376], "the_same_at_the_conduction_band_meV": [197, 108, 0, -128, -274], "mean_distance_from_Ge_to_its_6_nearest_O_Å": [1.87, 1.88, 1.891, 1.901, 1.912], "mean_distance_from_C_to_its_3_nearest_O_Å": [1.376, 1.381, 1.385, 1.389, 1.392]}, "charge_0": {"change_in_formation_energy_meV": [-83, -36, 0, 23, 34], "mean_distance_from_Ge_to_its_6_nearest_O_Å": [1.869, 1.879, 1.889, 1.9, 1.911], "mean_distance_from_C_to_its_3_nearest_O_Å": [1.468, 1.474, 1.48, 1.486, 1.492]}, "(+2/+1)_above_the_valence_band_eV": [4.147, 4.299, 4.403, 4.421, 4.44], "(+1/0)_above_the_valence_band_eV": [4.894, 4.845, 4.75, 4.574, 4.408], "notes": ["At +2%, the two levels of the charge +1 are in reverse order, so it isn't stable at any Fermi level there."]}, "uniaxial_stress_along_[1 0 0]": {"strain_%": [-1.0, 0.0, 1.0], "stress_GPa": [-4.3, 0.0, 4.23], "volume_change_per_unit_strain": 0.53, "band_gap_eV": [8.242, 8.17, 8.053], "rise_of_the_valence_top_beyond_its_mean_slope_meV": [40, 0, 0], "charge_+2": {"change_in_formation_energy_meV": [9, 0, 63], "the_same_at_the_conduction_band_meV": [153, 0, -171], "mean_distance_from_C_to_its_3_nearest_O_Å": [1.289, 1.289, 1.29], "mean_distance_from_Ge_to_its_6_nearest_O_Å": [1.889, 1.892, 1.896]}, "charge_+1": {"change_in_formation_energy_meV": [-36, 0, 70], "the_same_at_the_conduction_band_meV": [36, 0, -47], "mean_distance_from_Ge_to_its_6_nearest_O_Å": [1.887, 1.891, 1.894], "mean_distance_from_C_to_its_3_nearest_O_Å": [1.384, 1.385, 1.386]}, "charge_0": {"change_in_formation_energy_meV": [-13, 0, 7], "mean_distance_from_Ge_to_its_6_nearest_O_Å": [1.886, 1.889, 1.893], "mean_distance_from_C_to_its_3_nearest_O_Å": [1.478, 1.48, 1.482]}, "(+2/+1)_above_the_valence_band_eV": [4.358, 4.403, 4.41], "(+1/0)_above_the_valence_band_eV": [4.773, 4.75, 4.687]}}, "run_times": ["HSE06 relaxation and search for lower states of the perfect supercell, in the DFT code (190 atoms): 35 s on one H200.", "HSE06 relaxation and search for lower states, in the DFT code, 3 runs (190 atoms): 26 s each on one H100.", "HSE06 relaxations and searches for lower states under strain of the perfect supercell, in the DFT code (190 atoms): 43 s on one H100.", "HSE06 relaxations and searches for lower states under strain of the perfect supercell, in the DFT code, 2 runs (190 atoms): 41 to 74 s each on one H200.", "HSE06 relaxations and searches for lower states under strain, in the DFT code, 3 runs (190 atoms): 154 to 157 s each on one H100.", "DD-r²SCAN relaxation and search for lower states of the perfect supercell, in the DFT code (190 atoms): 36 s on one H200.", "DD-r²SCAN relaxation and search for lower states, in the DFT code, 3 runs (190 atoms): 34 to 36 s each on one H100.", "r²SCAN relaxation and search for lower states of the perfect supercell, in the DFT code (190 atoms): 118 s on 8 vCPUs (AMD EPYC).", "r²SCAN relaxation and search for lower states, in the DFT code, 3 runs (190 atoms): 125 to 206 s each on 8 vCPUs (AMD EPYC 9755)."]}